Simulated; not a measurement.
{"material": "amorphous Si₆₄Y₃₆ oxide", "family": "silicate, aluminate and oxynitride glasses", "design": {"Al": 0, "Mg": 0, "Sr": 0, "La": 0, "Y": 36, "Sc": 0, "Ta": 0, "Ti": 0, "nitrogen": 0}, "nominal_atomic_percent": {"Si": 22.7, "Y": 12.77, "O": 64.54}, "method": "One small cell of this glass, which a learned potential quenched from the melt. r²SCAN in the DFT code relaxed the atoms without spin, in a cell whose volume the potential had set, and HSE06 was run on the result. A gap lies between a cell's highest filled and lowest empty levels at Γ, so tail and defect states count. The formation energy is from the elements' crystals and O₂ and N₂ molecules, with no correction. The quench is many orders of magnitude faster than any real melt's, and the glass has no hydrogen or pores, so a deposited film may be denser or lighter. This composition may crystallise or unmix when it is really melted.", "check_against_measurements": "None of these values has been checked against measurements.", "atoms_in_the_cell": {"O": 51, "Si": 18, "Y": 10}, "shows_crystalline_order": false, "formation_energy_ev_per_atom": -3.211, "r2scan_gap_ev": 4.645, "hse06_gap_ev": 5.707, "relaxation": {"converged": true, "steps": 7, "energy_change_ev": -0.119, "largest_force_left_ev_per_angstrom": 0.037}, "structure_from_the_learned_potential": {"cubic_cell_side_angstrom": 10.38, "positions_angstrom": {"O": [[9.87, 2.095, 8.72], [2.056, 0.75, 2.777], [8.08, 0.289, 6.599], [10.097, 5.037, 6.297], [0.764, 6.879, 4.569], [6.86, 8.385, 0.43], [9.077, 4.438, 1.042], [1.827, 0.68, 8.107], [4.553, 10.016, 3.341], [6.906, 6.265, 2.26], [5.68, 4.214, 0.55], [0.563, 8.384, 7.794], [8.677, 7.433, 6.514], [4.347, 4.261, 5.738], [2.662, 6.031, 6.835], [0.197, 1.185, 6.315], [2.041, 7.366, 2.272], [5.507, 9.35, 5.723], [7.356, 3.607, 3.461], [3.463, 6.615, 4.402], [7.54, 3.239, 9.392], [1.085, 2.332, 0.945], [1.996, 6.973, 9.933], [1.935, 4.559, 4.781], [3.779, 8.494, 0.653], [5.064, 0.886, 7.438], [8.552, 8.487, 9.025], [3.054, 0.848, 5.254], [6.036, 9.062, 8.36], [1.28, 10.051, 0.535], [4.066, 6.095, 1.26], [1.182, 4.872, 1.736], [3.496, 9.084, 7.434], [7.245, 5.918, 4.773], [2.182, 4.17, 9.787], [5.233, 3.356, 8.364], [1.626, 3.158, 7.39], [9.721, 0.841, 1.874], [7.364, 3.163, 6.104], [9.885, 9.529, 4.96], [6.258, 1.305, 4.427], [9.549, 6.239, 8.674], [9.532, 6.773, 2.054], [7.486, 0.473, 9.75], [3.378, 3.496, 1.659], [2.343, 8.986, 4.272], [8.822, 1.649, 4.452], [6.763, 5.606, 8.884], [9.887, 4.769, 3.693], [5.144, 4.719, 3.144], [6.918, 9.059, 3.58]], "Si": [[4.992, 9.657, 7.245], [2.862, 7.15, 0.883], [4.562, 4.574, 1.655], [1.949, 3.702, 0.893], [0.91, 0.791, 1.591], [5.918, 10.096, 4.345], [6.705, 5.126, 3.449], [3.226, 5.355, 5.5], [10.02, 5.216, 2.118], [9.465, 7.716, 7.908], [0.481, 5.214, 4.912], [3.032, 0.093, 3.848], [9.257, 0.528, 5.55], [0.739, 1.861, 7.756], [6.182, 4.15, 9.378], [2.162, 7.41, 3.857], [7.198, 9.297, 9.492], [7.432, 2.468, 4.621]], "Y": [[8.148, 6.442, 0.217], [8.701, 7.74, 4.216], [7.932, 5.287, 6.835], [7.088, 1.698, 7.885], [5.499, 8.046, 2.016], [1.283, 5.344, 8.285], [1.543, 9.686, 6.28], [9.018, 2.24, 0.345], [3.733, 2.568, 6.881], [2.27, 9.168, 9.348]]}}, "structure_relaxed_by_dft": {"cubic_cell_side_angstrom": 10.38, "positions_angstrom": {"O": [[9.921, 2.105, 8.776], [2.029, 0.693, 2.806], [8.067, 0.319, 6.561], [10.066, 5.02, 6.29], [0.743, 6.872, 4.571], [6.834, 8.371, 0.39], [9.108, 4.485, 1.023], [1.895, 0.716, 8.086], [4.565, 10.034, 3.328], [6.905, 6.246, 2.205], [5.602, 4.211, 0.54], [0.549, 8.415, 7.799], [8.684, 7.458, 6.491], [4.308, 4.239, 5.762], [2.605, 6.007, 6.849], [0.195, 1.173, 6.362], [2.025, 7.446, 2.287], [5.521, 9.356, 5.693], [7.382, 3.617, 3.438], [3.423, 6.566, 4.41], [7.511, 3.205, 9.461], [1.006, 2.389, 1.081], [1.941, 6.962, 9.979], [1.9, 4.526, 4.782], [3.773, 8.462, 0.642], [5.081, 0.859, 7.431], [8.549, 8.457, 9.022], [3.058, 0.84, 5.259], [6.049, 9.013, 8.314], [1.399, 10.191, 0.448], [4.018, 6.088, 1.328], [1.2, 4.948, 1.725], [3.517, 9.057, 7.416], [7.25, 5.944, 4.731], [2.201, 4.101, 9.825], [5.248, 3.351, 8.343], [1.617, 3.18, 7.383], [9.723, 0.716, 1.815], [7.387, 3.192, 6.085], [9.902, 9.571, 4.937], [6.299, 1.315, 4.429], [9.552, 6.233, 8.637], [9.54, 6.818, 2.064], [7.474, 0.443, 9.719], [3.345, 3.489, 1.742], [2.38, 8.963, 4.319], [8.865, 1.683, 4.443], [6.777, 5.575, 8.909], [9.864, 4.789, 3.67], [5.164, 4.705, 3.164], [6.933, 9.088, 3.55]], "Si": [[5.004, 9.637, 7.216], [2.834, 7.144, 0.909], [4.532, 4.567, 1.69], [1.941, 3.711, 0.944], [0.92, 0.788, 1.595], [5.935, 10.115, 4.333], [6.722, 5.132, 3.418], [3.177, 5.317, 5.516], [10.035, 5.266, 2.109], [9.474, 7.715, 7.889], [0.451, 5.193, 4.906], [3.043, 0.069, 3.858], [9.269, 0.56, 5.551], [0.765, 1.869, 7.784], [6.172, 4.13, 9.393], [2.149, 7.403, 3.872], [7.189, 9.276, 9.451], [7.469, 2.489, 4.613]], "Y": [[8.173, 6.455, 0.174], [8.738, 7.799, 4.194], [7.915, 5.307, 6.812], [7.067, 1.714, 7.888], [5.516, 8.049, 1.987], [1.276, 5.292, 8.317], [1.56, 9.716, 6.294], [9.024, 2.215, 0.372], [3.703, 2.532, 6.914], [2.294, 9.137, 9.327]]}}, "run_times": ["a learned potential's quench at 7 K/ps in LAMMPS, 4 melts to a run, 4 runs (398 to 403 atoms): 4,056 to 4,305 s each on 4 vCPUs (AMD EPYC).", "a learned potential's quench of 6 small cells in LAMMPS (79 atoms): 185 s on 4 vCPUs (AMD EPYC).", "r²SCAN relaxation, 6 runs (79 atoms): 22 to 35 s each on 16 vCPUs (AMD EPYC).", "r²SCAN single point, 6 runs (79 atoms): 5 to 9 s each on 16 vCPUs (AMD EPYC, Intel Xeon).", "HSE06 single point, 6 runs (79 atoms): 10 to 32 s each on 16 vCPUs (AMD EPYC, Intel Xeon)."]}